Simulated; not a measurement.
{"material": "Fm-3m Cu(100) on P4₂/nmc HfO₂(001)", "family": "metals on semiconductors and insulators", "design": {"substrate": "HfO2 P4_2/nmc", "film": "Cu", "fit": 1}, "method": "One abrupt interface between two stoichiometric slabs in vacuum, at 0 K, with the film strained to the substrate. Indices are on the axes of each space group's standard setting. Each crystal was relaxed beforehand in r²SCAN+rVV10 in VASP. The learned potential PET-MAD ranked its faces and endings, and with D3 chose the arrangement, and but for magnetic metals and some other magnets set the film's thinning and inner displacements and each slab's far face, which DFT holds as they are. r²SCAN+rVV10 in our DFT code (PAW, 480 eV, dipole correction) relaxed up to 6 Å on each side of the interface, and the same atoms of each slab alone, for up to three pairs of endings. The values are those of the pair with the highest work of separation less the cost of its two cuts, which is the potential's less what the bare slabs gain in DFT. Band edges are those of the unstrained bulk crystals in HSE06, plus any spin–orbit shift from r²SCAN in VASP, lined up by the atoms' potentials in each slab's middle, and followed to the interface along any field there.", "check_against_measurements": {"summary": "The barriers were compared with published measurements on 249 pairs, whatever face was measured and with a pair's two barriers related by its measured gap, and were 0.45 eV off for electrons and 0.53 for holes (root mean square), with the largest misses on wide gaps. Their differences between two substrates under one metal beat predicting none, though for electrons only narrowly without the gaps of over 5 eV, but those between two metals on one substrate didn't: they were 0.44 eV off against 0.38, though 70% of those measured at 0.2 eV or more had the right sign. The works were compared with those of 62 pairs, mostly from liquid drops on ceramics or glass and then raised by 28% (the median by which the solid metals' calculated surface energies exceed their liquids' measured surface tensions), and were 0.76 J/m² too high on average, most of all on nitrides, SiC and diamond, and their differences were worse than predicting none (1.04 against 0.54 J/m²). The dipole is unchecked. Where two metals' barriers were calculated to differ by 0.65 eV or more, the measured difference was typically a third of that, so a ranking of metals is the calculation's, and may not hold in real contacts. The 25 electron barriers that were calculated at 0.6 eV or less, with 1.5 eV or more for holes, were 0.5 eV too low on average. About a fifth of the library was added after this comparison: most of its magnets, ordered alloys and semimetals, every crystal of over 24 atoms, and those with Pr, Nd or a noble gas. Eleven electron barriers with those metals, seven of them Cr's, were then 0.77 eV off, or 0.43 without Cr on BN, which was 2.2 eV too low. Three more were stopped unfinished.", "properties": {"electron barrier": {"bar": "missed, with an error in a change of substrate of 0.63 eV, against a bar of 0.40 and 1.31 for predicting no change", "least_change_taken_as_resolved": "0.65 eV"}, "hole barrier": {"bar": "missed, with an error in a change of substrate of 0.80 eV, against a bar of 0.40 and 1.71 for predicting no change", "least_change_taken_as_resolved": "0.8 eV"}}, "failed": {"a barrier's change between two metals on one substrate": "an error of 0.44 eV, against a bar of 0.40 and 0.38 for predicting no change", "work of separation": "an error in a change of 1.04 J/m², against a bar of 0.45 and 0.54 for predicting no change"}}, "warnings": ["Nothing tests how far the two crystals would react in time, or whether this interface could be grown. Other faces, endings or oxygen contents can give very different values."], "caution": "Some of these results are doubtful; see the notes after them.", "substrate": {"formula": "HfO2", "space_group": "P4_2/nmc", "lattice_lengths_A": [3.564, 3.564, 5.152], "face": "(001)", "cells_in_the_ending": 1, "outer_planes_before_relaxing": "O, Hf at 1.0 Å, O at 2.1 Å, O at 2.6 Å", "on_the_relaxed_bare_face": "each element's outermost atom lies at a depth of 0.0 Å for O and 0.9 Å for Hf", "hse06_gap_eV": 6.3, "r2scan_rvv10_gap_without_spin_orbit_coupling_eV": 5.16, "spin_orbit_coupling_included": true, "bare_ionisation_energy_eV": 9.08, "bare_electron_affinity_eV": 2.78}, "film": {"formula": "Cu", "space_group": "Fm-3m", "lattice_lengths_A": [3.569, 3.569, 3.569], "face": "(100)", "cells_in_the_ending": 1, "outer_planes_before_relaxing": "Cu, Cu at 1.8 Å", "note": "The lattice lengths are the unstrained crystal's, and the bare levels the strained film's.", "bare_work_function_eV": 4.61}, "fit": "2 cells of Cu(100) on 1 of HfO₂(001), with [010] along [100], in 12.7 Å² and 35 atoms; the film is strained by −0.1% and −0.1% in the plane and +0.2% along its normal", "values": {"electron_barrier_eV": 1.55, "hole_barrier_eV": 4.76, "work_of_separation_J_per_m2": 1.08, "shortest_distance_across_A": 1.98, "interface_dipole_eV": 0.29}, "standard_errors": {}, "definitions": {"electron_barrier_eV": "The substrate's conduction edge less the Fermi level.", "hole_barrier_eV": "The Fermi level less the substrate's valence edge.", "work_of_separation_J_per_m2": "The energy to part the interface into two relaxed slabs, with the film still strained.", "shortest_distance_across_A": "The shortest distance between an atom of the substrate and one of the film.", "interface_dipole_eV": "How far joining raises the film's levels against the substrate's, from where a common vacuum level puts them."}, "search": ["the learned potential PET-MAD, with D3's dispersion, relaxed 32 placings, and has a work of separation of 1.40 J/m² for this one", "HfO₂ ends, before relaxing and in one cell of its face, in O, Hf at 1.0 Å, O at 2.1 Å, O at 2.6 Å"], "other_endings": [], "bonding": "shortest distance across 1.98 Å (Cu–O, the film's atom first); contacts within 1.17 times their covalent radii and 0.7 Å of both atoms' shortest: Cu–O 7.9 per nm² at 1.98 Å, Cu–Hf 15.7 per nm² at 3.48–3.50 Å", "structure": {"cell_A": [[3.564, 0.0, 0.0], [0.0, 3.564, 0.0], [0.0, 0.0, 43.2]], "symbols": "O Hf O O Hf O O Hf O O Hf O O Hf O O Hf O O Hf O Cu Cu Cu Cu Cu Cu Cu Cu Cu Cu Cu Cu Cu Cu", "substrate_atoms": 21, "positions_from_the_learned_potential_A": [[1.76, 0.01, 6.56], [1.76, 1.79, 7.5], [3.54, 1.79, 8.43], [1.76, 0.01, 9.16], [3.54, 0.0, 10.14], [3.56, 1.78, 11.14], [1.78, 0.0, 11.73], [1.78, 1.78, 12.75], [0.0, 1.78, 13.79], [1.78, 0.0, 14.29], [0.0, 0.0, 15.32], [0.0, 1.78, 16.36], [1.78, 0.0, 16.86], [1.78, 1.78, 17.9], [0.0, 1.82, 18.96], [1.77, 0.04, 19.52], [3.56, 0.01, 20.48], [3.36, 1.8, 21.52], [1.56, 0.01, 22.22], [1.67, 1.8, 23.11], [3.44, 1.8, 24.07], [1.55, 3.56, 36.64], [1.55, 1.77, 34.92], [1.55, 3.56, 33.14], [1.55, 1.77, 31.39], [1.55, 3.56, 29.64], [1.55, 1.78, 27.85], [1.56, 0.0, 26.17], [3.33, 1.77, 36.64], [3.33, 3.56, 34.92], [3.33, 1.78, 33.14], [3.33, 3.56, 31.39], [3.33, 1.78, 29.62], [3.33, 3.56, 27.86], [3.33, 1.78, 26.05]], "relaxed_positions_A": [[1.76, 0.01, 6.56], [1.76, 1.79, 7.5], [3.54, 1.79, 8.43], [1.76, 0.01, 9.16], [3.54, 0.0, 10.14], [3.56, 1.78, 11.14], [1.78, 0.0, 11.73], [1.78, 1.78, 12.75], [0.0, 1.78, 13.79], [1.78, 0.0, 14.29], [0.0, 0.0, 15.32], [0.0, 1.78, 16.36], [1.78, 0.0, 16.86], [1.78, 1.78, 17.9], [0.0, 1.78, 18.91], [1.78, 0.0, 19.5], [3.57, 0.02, 20.5], [3.47, 1.8, 21.48], [1.66, 0.02, 22.19], [1.67, 1.8, 23.13], [3.45, 1.8, 24.02], [1.52, 3.56, 36.62], [1.52, 1.78, 34.9], [1.52, 3.57, 33.12], [1.52, 1.78, 31.36], [1.52, 3.56, 29.61], [1.52, 1.78, 27.8], [1.52, 0.0, 26.12], [3.3, 1.78, 36.62], [3.3, 3.56, 34.9], [3.3, 1.78, 33.12], [3.3, 3.56, 31.36], [3.3, 1.78, 29.59], [3.3, 3.57, 27.82], [3.29, 1.78, 26.0]], "largest_force_eV_per_A": 0.036}, "notes_on_the_results": {"known_limit": "Against measurements of liquid metals on crystals with a gap, this method's works of separation did worse than predicting no change. They are those of ideal, clean faces, and can be many times the measured ones, above all on diamond, SiC and nitrides. "}, "run_times": ["structure search with the learned potential PET-MAD and D3 (35 atoms): 81 s on 16 vCPUs (AMD EPYC).", "r²SCAN+rVV10 potentials and edges of a bulk crystal in our DFT code (6 atoms): 4 s on 16 vCPUs (AMD EPYC).", "HSE06 band edges of a bulk crystal in our DFT code (6 atoms): 7 s on 16 vCPUs (AMD EPYC).", "r²SCAN+rVV10 relaxation of a slab in our DFT code, 3 runs (14 to 35 atoms): 16 to 148 s each on 16 vCPUs (AMD EPYC).", "r²SCAN+rVV10 single point of a slab in our DFT code, 3 runs (14 to 35 atoms): 20 to 152 s each on 16 vCPUs (AMD EPYC, Intel Xeon)."]}